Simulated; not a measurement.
{"material": "P2₁/c MoO₂(10-1) on Pm-3m RbAu(110)", "family": "metals on semiconductors and insulators", "design": {"substrate": "RbAu", "film": "MoO2", "fit": 1}, "method": "One abrupt interface between two stoichiometric slabs in vacuum, at 0 K, with the film strained to the substrate. Indices are on the axes of each space group's standard setting. Each crystal was relaxed beforehand in r²SCAN+rVV10 in VASP. The learned potential PET-MAD ranked its faces and endings, and with D3 chose the arrangement, and but for magnetic metals and some other magnets set the film's thinning and inner displacements and each slab's far face, which DFT holds as they are. r²SCAN+rVV10 in our DFT code (PAW, 480 eV, dipole correction) relaxed up to 6 Å on each side of the interface, and the same atoms of each slab alone, for up to three pairs of endings. The values are those of the pair with the highest work of separation less the cost of its two cuts, which is the potential's less what the bare slabs gain in DFT. Band edges are those of the unstrained bulk crystals in HSE06, plus any spin–orbit shift from r²SCAN in VASP, lined up by the atoms' potentials in each slab's middle, and followed to the interface along any field there.", "check_against_measurements": {"summary": "The barriers were compared with published measurements on 249 pairs, whatever face was measured and with a pair's two barriers related by its measured gap, and were 0.45 eV off for electrons and 0.53 for holes (root mean square), with the largest misses on wide gaps. Their differences between two substrates under one metal beat predicting none, though for electrons only narrowly without the gaps of over 5 eV, but those between two metals on one substrate didn't: they were 0.44 eV off against 0.38, though 70% of those measured at 0.2 eV or more had the right sign. The works were compared with those of 62 pairs, mostly from liquid drops on ceramics or glass and then raised by 28% (the median by which the solid metals' calculated surface energies exceed their liquids' measured surface tensions), and were 0.76 J/m² too high on average, most of all on nitrides, SiC and diamond, and their differences were worse than predicting none (1.04 against 0.54 J/m²). The dipole is unchecked. Where two metals' barriers were calculated to differ by 0.65 eV or more, the measured difference was typically a third of that, so a ranking of metals is the calculation's, and may not hold in real contacts. The 25 electron barriers that were calculated at 0.6 eV or less, with 1.5 eV or more for holes, were 0.5 eV too low on average. About a fifth of the library was added after this comparison: most of its magnets, ordered alloys and semimetals, every crystal of over 24 atoms, and those with Pr, Nd or a noble gas. Eleven electron barriers with those metals, seven of them Cr's, were then 0.77 eV off, or 0.43 without Cr on BN, which was 2.2 eV too low. Three more were stopped unfinished.", "properties": {"electron barrier": {"bar": "missed, with an error in a change of substrate of 0.63 eV, against a bar of 0.40 and 1.31 for predicting no change", "least_change_taken_as_resolved": "0.65 eV"}, "hole barrier": {"bar": "missed, with an error in a change of substrate of 0.80 eV, against a bar of 0.40 and 1.71 for predicting no change", "least_change_taken_as_resolved": "0.8 eV"}}, "failed": {"a barrier's change between two metals on one substrate": "an error of 0.44 eV, against a bar of 0.40 and 0.38 for predicting no change", "work of separation": "an error in a change of 1.04 J/m², against a bar of 0.45 and 0.54 for predicting no change"}}, "known_limit": "Against measurements of liquid metals on crystals with a gap, this method's works of separation did worse than predicting no change. They are those of ideal, clean faces, and can be many times the measured ones, above all on diamond, SiC and nitrides.", "warnings": ["MoO₂ is taken to have no magnetic order, and so has no spin here, whether or not r²SCAN would give it a moment.", "Nothing tests how far the two crystals would react in time, or whether this interface could be grown. Other faces, endings or oxygen contents can give very different values."], "caution": "Some of these results are doubtful; see the notes after them.", "substrate": {"formula": "RbAu", "space_group": "Pm-3m", "lattice_lengths_A": [4.047, 4.047, 4.047], "face": "(110)", "cells_in_the_ending": 1, "outer_planes_before_relaxing": "RbAu, RbAu at 2.9 Å", "on_the_relaxed_bare_face": "each element's outermost atom lies at a depth of 0.0 Å for Rb and 0.2 Å for Au", "hse06_gap_eV": 0.18, "r2scan_rvv10_gap_without_spin_orbit_coupling_eV": 0.38, "spin_orbit_coupling_included": true, "bare_ionisation_energy_eV": 2.87, "bare_electron_affinity_eV": 2.69}, "film": {"formula": "MoO2", "space_group": "P2_1/c", "lattice_lengths_A": [5.534, 4.865, 5.636], "face": "(10-1)", "cells_in_the_ending": 1, "outer_planes_before_relaxing": "O₂, Mo₂ at 1.1 Å, O₂ at 2.2 Å, O₂ at 2.5 Å (the cut goes through a plane of O₃, and leaves it partly filled, with O₂)", "on_the_relaxed_bare_face": "each element's outermost atom lies at a depth of 0.0 Å for O and 1.2 Å for Mo", "note": "The lattice lengths are the unstrained crystal's, and the bare levels the strained film's.", "bare_work_function_eV": 4.77}, "fit": "4 cells of MoO₂(10-1) on 5 of RbAu(110), with [101] along [1-10], in 115.8 Å² and 200 atoms; the film is strained by +4.0% and +2.8% in the plane and −4.5% along its normal", "values": {"electron_barrier_eV": 0.14, "hole_barrier_eV": 0.04, "work_of_separation_J_per_m2": 0.81, "shortest_distance_across_A": 2.76, "interface_dipole_eV": 1.94}, "standard_errors": {}, "definitions": {"electron_barrier_eV": "The substrate's conduction edge less the Fermi level.", "hole_barrier_eV": "The Fermi level less the substrate's valence edge.", "work_of_separation_J_per_m2": "The energy to part the interface into two relaxed slabs, with the film still strained.", "shortest_distance_across_A": "The shortest distance between an atom of the substrate and one of the film.", "interface_dipole_eV": "How far joining raises the film's levels against the substrate's, from where a common vacuum level puts them."}, "search": ["the learned potential PET-MAD, with D3's dispersion, relaxed 32 placings, and has a work of separation of 0.60 J/m² for this one", "RbAu ends, before relaxing and in one cell of its face, in RbAu, RbAu at 2.9 Å", "MoO₂ ends, before relaxing and in one cell of its face, in O₂, Mo₂ at 1.1 Å, O₂ at 2.2 Å, O₂ at 2.5 Å (the cut goes through a plane of O₃, and leaves it partly filled, with O₂)"], "other_endings": [], "bonding": "shortest distance across 2.76 Å (O–Rb, the film's atom first); contacts within 1.17 times their covalent radii and 0.7 Å of both atoms' shortest: O–Rb 10.4 per nm² at 2.76–3.24 Å, Mo–Rb 0.9 per nm² at 3.53 Å", "structure": {"cell_A": [[0.0, 5.723, 0.0], [-20.233, 0.0, 0.0], [0.0, 0.0, 48.0]], "symbols": "Rb Au Rb Au Rb Au Rb Au Rb Au Rb Au Rb Au Rb Au Rb Au Rb Au Rb Au Rb Au Rb Au Rb Au Rb Au Rb Au Rb Au Rb Au Rb Au Rb Au Rb Au Rb Au Rb Au Rb Au Rb Au Rb Au Rb Au Rb Au Rb Au Rb Au Rb Au Rb Au Rb Au Rb Au Rb Au Rb Au Rb Au Rb Au Rb Au Rb Au O O Mo Mo O O O O Mo Mo O O O O Mo Mo O O O O Mo Mo O O O O Mo Mo O O O O Mo Mo O O O O Mo Mo O O O O Mo Mo O O O O Mo Mo O O O O Mo Mo O O O O Mo Mo O O O O Mo Mo O O O O Mo Mo O O O O Mo Mo O O O O Mo Mo O O O O Mo Mo O O O O Mo Mo O O O O Mo Mo O O O O Mo Mo O O O O Mo Mo O O", "substrate_atoms": 80, "positions_from_the_learned_potential_A": [[-16.19, 2.87, 6.79], [-14.17, 0.01, 6.97], [-16.19, 0.0, 9.72], [-14.16, 2.87, 9.64], [-16.19, 2.86, 12.52], [-14.16, 0.0, 12.52], [-16.19, 0.0, 15.38], [-14.16, 2.86, 15.38], [-16.19, 2.86, 18.25], [-14.16, 0.0, 18.25], [-16.19, 0.0, 21.11], [-14.16, 2.86, 21.11], [-16.15, 2.89, 23.84], [-14.06, 0.08, 24.14], [-16.12, 5.0, 27.0], [-14.07, 2.03, 26.25], [-12.14, 2.87, 6.79], [-10.12, 0.01, 6.97], [-12.14, 0.0, 9.72], [-10.12, 2.87, 9.64], [-12.14, 2.86, 12.52], [-10.12, 0.0, 12.52], [-12.14, 0.0, 15.38], [-10.12, 2.86, 15.38], [-12.14, 2.86, 18.25], [-10.12, 0.0, 18.25], [-12.14, 0.0, 21.11], [-10.12, 2.86, 21.11], [-12.09, 2.91, 23.89], [-10.27, 0.08, 24.03], [-12.15, 5.06, 27.25], [-9.51, 1.51, 26.21], [-8.1, 2.87, 6.79], [-6.08, 0.01, 6.97], [-8.1, 0.0, 9.72], [-6.07, 2.87, 9.64], [-8.09, 2.86, 12.52], [-6.07, 0.0, 12.52], [-8.09, 0.0, 15.38], [-6.07, 2.86, 15.38], [-8.09, 2.86, 18.25], [-6.07, 0.0, 18.25], [-8.09, 0.0, 21.11], [-6.07, 2.86, 21.11], [-8.09, 3.15, 23.81], [-5.87, 0.04, 24.04], [-8.32, 4.42, 28.02], [-6.85, 1.35, 26.18], [-4.05, 2.87, 6.79], [-2.03, 0.01, 6.97], [-4.05, 0.0, 9.72], [-2.03, 2.87, 9.64], [-4.05, 2.86, 12.52], [-2.02, 0.0, 12.52], [-4.05, 0.0, 15.38], [-2.02, 2.86, 15.38], [-4.05, 2.86, 18.25], [-2.02, 0.0, 18.25], [-4.05, 0.0, 21.11], [-2.02, 2.86, 21.11], [-4.07, 2.85, 23.92], [-2.16, 0.02, 24.17], [-4.16, 4.93, 27.3], [-2.11, 1.89, 26.3], [-0.0, 2.87, 6.79], [-18.22, 0.01, 6.97], [-0.0, 0.0, 9.72], [-18.21, 2.87, 9.64], [0.0, 2.86, 12.52], [-18.21, 0.0, 12.52], [0.0, 0.0, 15.38], [-18.21, 2.86, 15.38], [0.0, 2.86, 18.25], [-18.21, 0.0, 18.25], [0.0, 0.0, 21.11], [-18.21, 2.86, 21.11], [-0.04, 2.86, 23.87], [-18.21, 0.05, 24.07], [-20.2, 4.92, 27.04], [-18.19, 1.95, 26.2], [-0.89, 2.99, 41.21], [-1.45, 0.25, 40.87], [-0.88, 4.38, 39.92], [-0.95, 1.74, 39.77], [-20.03, 0.21, 39.04], [-19.99, 3.13, 38.86], [-2.34, 4.48, 38.75], [-2.42, 1.75, 38.6], [-18.57, 0.08, 37.62], [-3.34, 3.28, 37.49], [-19.49, 1.65, 36.64], [-19.63, 4.61, 36.47], [-1.89, 0.25, 36.42], [-1.8, 3.2, 36.25], [-0.8, 1.55, 35.36], [-0.9, 4.76, 35.18], [-20.14, 3.13, 34.3], [-20.04, 0.35, 34.13], [-2.3, 1.72, 34.07], [-2.44, 4.66, 33.9], [-18.6, 3.03, 33.07], [-3.36, 0.51, 32.93], [-19.52, 4.59, 31.94], [-19.6, 1.82, 31.78], [-1.98, 3.2, 31.62], [-1.9, 0.39, 31.51], [-0.75, 4.58, 30.81], [-0.82, 1.91, 30.63], [-0.39, 0.31, 29.56], [-0.7, 3.33, 29.32], [-5.94, 2.99, 41.21], [-6.51, 0.25, 40.87], [-5.94, 4.38, 39.92], [-6.01, 1.74, 39.77], [-4.86, 0.21, 39.04], [-4.82, 3.13, 38.86], [-7.4, 4.48, 38.75], [-7.48, 1.75, 38.6], [-3.4, 0.08, 37.62], [-8.4, 3.28, 37.49], [-4.32, 1.65, 36.64], [-4.45, 4.61, 36.47], [-6.95, 0.25, 36.42], [-6.85, 3.2, 36.25], [-5.86, 1.55, 35.36], [-5.96, 4.76, 35.18], [-4.96, 3.13, 34.29], [-4.86, 0.35, 34.13], [-7.36, 1.72, 34.07], [-7.5, 4.65, 33.9], [-3.42, 3.03, 33.06], [-8.42, 0.51, 32.93], [-4.33, 4.59, 31.93], [-4.42, 1.82, 31.78], [-7.05, 3.21, 31.58], [-6.94, 0.39, 31.52], [-5.8, 4.57, 30.81], [-5.88, 1.9, 30.64], [-5.5, 0.3, 29.52], [-5.79, 3.33, 29.29], [-11.0, 2.99, 41.21], [-11.57, 0.25, 40.87], [-11.0, 4.38, 39.92], [-11.07, 1.74, 39.77], [-9.91, 0.21, 39.04], [-9.87, 3.13, 38.86], [-12.46, 4.48, 38.75], [-12.53, 1.75, 38.6], [-8.46, 0.08, 37.62], [-13.46, 3.28, 37.49], [-9.38, 1.65, 36.64], [-9.51, 4.61, 36.47], [-12.01, 0.25, 36.42], [-11.91, 3.2, 36.25], [-10.92, 1.55, 35.36], [-11.02, 4.76, 35.18], [-10.02, 3.12, 34.29], [-9.92, 0.35, 34.13], [-12.42, 1.72, 34.07], [-12.56, 4.66, 33.9], [-8.48, 3.03, 33.06], [-13.48, 0.51, 32.93], [-9.4, 4.59, 31.92], [-9.48, 1.81, 31.77], [-12.11, 3.19, 31.6], [-12.01, 0.38, 31.51], [-10.88, 4.56, 30.81], [-10.94, 1.9, 30.64], [-10.54, 0.29, 29.52], [-10.78, 3.32, 29.3], [-16.06, 2.99, 41.21], [-16.63, 0.25, 40.87], [-16.05, 4.38, 39.92], [-16.12, 1.74, 39.77], [-14.97, 0.21, 39.04], [-14.93, 3.13, 38.86], [-17.52, 4.48, 38.75], [-17.59, 1.75, 38.6], [-13.51, 0.08, 37.62], [-18.52, 3.28, 37.49], [-14.44, 1.65, 36.64], [-14.57, 4.61, 36.47], [-17.07, 0.25, 36.42], [-16.97, 3.2, 36.25], [-15.98, 1.55, 35.36], [-16.08, 4.76, 35.18], [-15.08, 3.12, 34.3], [-14.98, 0.35, 34.13], [-17.48, 1.72, 34.07], [-17.62, 4.66, 33.91], [-13.54, 3.03, 33.06], [-18.54, 0.51, 32.93], [-14.46, 4.58, 31.93], [-14.54, 1.82, 31.78], [-17.16, 3.2, 31.63], [-17.07, 0.39, 31.51], [-15.94, 4.57, 30.8], [-16.0, 1.92, 30.64], [-15.55, 0.31, 29.56], [-15.91, 3.33, 29.31]], "relaxed_positions_A": [[-16.19, 2.87, 6.79], [-14.17, 0.01, 6.97], [-16.19, 0.0, 9.72], [-14.16, 2.87, 9.64], [-16.19, 2.86, 12.52], [-14.16, 0.0, 12.52], [-16.19, 0.0, 15.38], [-14.16, 2.86, 15.38], [-16.19, 2.86, 18.25], [-14.16, 0.0, 18.25], [-16.19, 0.0, 21.11], [-14.16, 2.86, 21.11], [-16.12, 2.89, 23.91], [-14.03, 0.13, 24.12], [-16.02, 5.03, 26.92], [-13.9, 2.07, 26.39], [-12.14, 2.87, 6.79], [-10.12, 0.01, 6.97], [-12.14, 0.0, 9.72], [-10.12, 2.87, 9.64], [-12.14, 2.86, 12.52], [-10.12, 0.0, 12.52], [-12.14, 0.0, 15.38], [-10.12, 2.86, 15.38], [-12.14, 2.86, 18.25], [-10.12, 0.0, 18.25], [-12.14, 0.0, 21.11], [-10.12, 2.86, 21.11], [-12.08, 2.97, 23.85], [-10.15, 0.19, 24.01], [-12.05, 5.03, 27.07], [-9.65, 1.83, 26.42], [-8.1, 2.87, 6.79], [-6.08, 0.01, 6.97], [-8.1, 0.0, 9.72], [-6.07, 2.87, 9.64], [-8.09, 2.86, 12.52], [-6.07, 0.0, 12.52], [-8.09, 0.0, 15.38], [-6.07, 2.86, 15.38], [-8.09, 2.86, 18.25], [-6.07, 0.0, 18.25], [-8.09, 0.0, 21.11], [-6.07, 2.86, 21.11], [-8.08, 3.24, 23.8], [-5.24, -0.13, 24.69], [-8.41, 4.71, 28.17], [-7.68, 0.48, 25.23], [-4.05, 2.87, 6.79], [-2.03, 0.01, 6.97], [-4.05, 0.0, 9.72], [-2.03, 2.87, 9.64], [-4.05, 2.86, 12.52], [-2.02, 0.0, 12.52], [-4.05, 0.0, 15.38], [-2.02, 2.86, 15.38], [-4.05, 2.86, 18.25], [-2.02, 0.0, 18.25], [-4.05, 0.0, 21.11], [-2.02, 2.86, 21.11], [-4.08, 2.74, 23.87], [-2.59, -0.02, 24.68], [-3.72, 4.94, 27.9], [-1.94, 2.04, 26.42], [-0.0, 2.87, 6.79], [-18.22, 0.01, 6.97], [-0.0, 0.0, 9.72], [-18.21, 2.87, 9.64], [0.0, 2.86, 12.52], [-18.21, 0.0, 12.52], [0.0, 0.0, 15.38], [-18.21, 2.86, 15.38], [0.0, 2.86, 18.25], [-18.21, 0.0, 18.25], [0.0, 0.0, 21.11], [-18.21, 2.86, 21.11], [-0.0, 2.93, 23.91], [-18.34, 0.12, 24.13], [-20.01, 4.97, 27.16], [-18.18, 2.02, 26.37], [-1.08, 3.28, 41.17], [-1.65, 0.53, 40.82], [-1.07, 4.66, 39.87], [-1.15, 2.02, 39.72], [-20.23, 0.5, 38.99], [-20.19, 3.41, 38.82], [-2.54, 4.76, 38.7], [-2.61, 2.03, 38.55], [-18.77, 0.36, 37.58], [-3.54, 3.57, 37.44], [-19.69, 1.93, 36.59], [-19.82, 4.89, 36.42], [-2.09, 0.53, 36.37], [-1.99, 3.48, 36.2], [-1.0, 1.83, 35.31], [-1.1, 5.05, 35.13], [-20.32, 3.4, 34.23], [-20.22, 0.63, 34.1], [-2.49, 2.02, 34.02], [-2.62, 4.95, 33.84], [-18.79, 3.31, 32.98], [-3.57, 0.82, 32.9], [-19.71, 4.91, 31.85], [-19.83, 2.09, 31.72], [-2.19, 3.48, 31.48], [-2.17, 0.66, 31.45], [-0.99, 4.92, 30.76], [-1.05, 2.09, 30.59], [-0.84, 0.57, 29.35], [-0.89, 3.58, 29.33], [-6.14, 3.28, 41.17], [-6.71, 0.53, 40.82], [-6.13, 4.66, 39.87], [-6.2, 2.02, 39.72], [-5.05, 0.5, 38.99], [-5.01, 3.41, 38.82], [-7.6, 4.76, 38.7], [-7.67, 2.03, 38.55], [-3.59, 0.36, 37.58], [-8.6, 3.57, 37.44], [-4.52, 1.93, 36.59], [-4.65, 4.89, 36.42], [-7.15, 0.53, 36.37], [-7.05, 3.48, 36.2], [-6.06, 1.83, 35.31], [-6.16, 5.05, 35.13], [-5.15, 3.4, 34.24], [-5.04, 0.63, 34.11], [-7.55, 2.02, 34.0], [-7.68, 4.94, 33.83], [-3.61, 3.31, 33.0], [-8.63, 0.82, 32.89], [-4.52, 4.91, 31.86], [-4.65, 2.09, 31.74], [-7.26, 3.47, 31.43], [-7.25, 0.65, 31.41], [-6.03, 4.92, 30.77], [-6.09, 2.07, 30.6], [-5.82, 0.55, 29.35], [-5.85, 3.57, 29.33], [-11.2, 3.28, 41.17], [-11.76, 0.53, 40.82], [-11.19, 4.66, 39.87], [-11.26, 2.02, 39.72], [-10.11, 0.5, 38.99], [-10.07, 3.41, 38.82], [-12.66, 4.76, 38.7], [-12.73, 2.03, 38.55], [-8.65, 0.36, 37.58], [-13.66, 3.57, 37.44], [-9.57, 1.93, 36.59], [-9.71, 4.89, 36.42], [-12.21, 0.53, 36.37], [-12.11, 3.48, 36.2], [-11.12, 1.83, 35.31], [-11.21, 5.05, 35.13], [-10.2, 3.4, 34.23], [-10.1, 0.63, 34.11], [-12.6, 2.02, 34.0], [-12.73, 4.95, 33.83], [-8.68, 3.31, 32.98], [-13.69, 0.82, 32.88], [-9.6, 4.9, 31.86], [-9.72, 2.08, 31.74], [-12.32, 3.47, 31.44], [-12.3, 0.66, 31.41], [-11.1, 4.91, 30.76], [-11.15, 2.08, 30.59], [-10.84, 0.55, 29.35], [-10.87, 3.58, 29.33], [-16.26, 3.28, 41.17], [-16.82, 0.53, 40.82], [-16.25, 4.66, 39.87], [-16.32, 2.02, 39.72], [-15.17, 0.5, 38.99], [-15.13, 3.41, 38.82], [-17.71, 4.76, 38.7], [-17.79, 2.03, 38.55], [-13.71, 0.36, 37.58], [-18.71, 3.57, 37.44], [-14.63, 1.93, 36.59], [-14.77, 4.89, 36.42], [-17.26, 0.53, 36.37], [-17.17, 3.48, 36.2], [-16.17, 1.83, 35.31], [-16.27, 5.05, 35.13], [-15.26, 3.4, 34.23], [-15.15, 0.63, 34.11], [-17.66, 2.02, 34.0], [-17.79, 4.95, 33.83], [-13.73, 3.31, 32.98], [-18.75, 0.82, 32.88], [-14.66, 4.91, 31.87], [-14.78, 2.09, 31.74], [-17.37, 3.48, 31.45], [-17.35, 0.66, 31.42], [-16.15, 4.92, 30.75], [-16.21, 2.09, 30.58], [-15.91, 0.57, 29.37], [-15.98, 3.58, 29.34]], "largest_force_eV_per_A": 0.047}, "notes_on_the_results": {"warnings": ["The joined cell has rearranged, moving an atom of Au in RbAu by 3.3 Å, and another search could end elsewhere.", "The crystals have begun to react or mix, and the values include that. These atoms have lost at least half of their shortest bonds to their own crystal, and are bonded to the other: 1 Rb of RbAu (from Au to O)."]}, "run_times": ["structure search with the learned potential PET-MAD and D3 (200 atoms): 387 s on 16 vCPUs (AMD EPYC).", "r²SCAN+rVV10 potentials and edges of a bulk crystal in our DFT code (2 atoms): 3 s on 16 vCPUs (AMD EPYC).", "HSE06 band edges of a bulk crystal in our DFT code (2 atoms): 4 s on 16 vCPUs (AMD EPYC).", "r²SCAN+rVV10 relaxation of a slab in our DFT code, 5 runs (80 to 200 atoms): 90 to 3,874 s each on 16 vCPUs (Intel Xeon).", "r²SCAN+rVV10 single point of a slab in our DFT code (200 atoms): 481 s on 60 vCPUs (Intel Xeon).", "r²SCAN+rVV10 single point of a slab in our DFT code, 2 runs (80 to 120 atoms): 165 to 181 s each on 16 vCPUs (Intel Xeon)."]}